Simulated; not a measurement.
{"film": "amorphous In–Ga oxide (In:Ga = 1:5)", "defect": "one added O", "series": "Added O atoms in amorphous In–Ga oxide (In:Ga = 1:5), from site to site", "method": "Plane-wave PAW DFT in our DFT code, at the one k-point (¼, ¼, ¼) and at the film's own fixed lattice. r²SCAN found the structures, with the middle of a smooth cutoff at 330 eV in the searches and then at 540 eV. HSE06, DD-PBE0 and HISS are single points at those structures, at 510 eV. DD-PBE0 has 1/ε∞ = 0.298 of exact exchange, by the film's calculated ε∞, and HISS is a double range-separated hybrid. An even number of electrons was relaxed without spin, and then tested for a lower magnetic state in r²SCAN, but in the hybrids only at a peroxide's saddles with a narrow gap. \"HSE06, relaxed\" is no single point, but has each structure converged again in HSE06. At each charge DFT relaxed starting structures about the site. Where a first round of those gave a form of the wanted sort, with an even number of electrons, a learned potential proposed more. The lowest form of that sort was taken, which needn't be the lowest in the cell. Where hops were searched, it then settled, step by step, into any lower minimum that it reaches with its charge kept, either over less than 0.2 eV or, if that minimum is no hop away, by a way no higher than its lowest hop. The film wasn't annealed about it. At −2 the added O is an oxide ion like the rest, and is taken to be the one that is left over when all O are matched to the perfect film's sites by the least movement. At 0 two O are bonded, as a peroxide. The first starts lay within about 3.5 Å of the chosen O, and were followed wherever they relaxed to. The charge −1, which has one hole within 4.2 Å of the added O, was searched from their forms. A single hole counts as trapped if two atoms have at least 0.45 of its spin in r²SCAN, by Hirshfeld's moments. r²SCAN tends to spread a hole, and to distort the film too little about it. It may find none where a hybrid would, and the hybrids' single points may bind one too weakly. That, or a missed form, would make the correlation energy U too low. So a hole was also relaxed in HSE06 directly, with the metals pushed back from one O near the defect, and the spin set there. It began from r²SCAN's lowest minimum, or from the form with no hole, and r²SCAN's starts may include its result. In \"HSE06, relaxed\", levels and comparisons between sites take the lower of the two forms, unless that hole went over 4.2 Å away. Where it's over 0.1 eV the lower, those comparisons leave out the other methods' values that involve this charge, as a film's means always do. They leave out those values in every method where HSE06's hole didn't stay at the defect, and r²SCAN's lies over 0.2 eV above one that spread or went elsewhere. A hop moves the defect by over 1.5 Å, or changes which anions are bonded to each other. It keeps its charge all the way, and in r²SCAN has a barrier back of at least 0.15 eV. Ways on which the charge leaves for a band weren't aimed at, and don't count. An oxide ion often moves by pushing on the next, so any O within 3 Å of it may make that move. But where the spare's own place moves no more than 1.5 Å, it's called a rearrangement, and isn't ranked among the ion's hops. A peroxide's paths were searched without spin, so a lower one on which its two holes part would be missed. A hop's barrier is r²SCAN's highest saddle over the start, with no zero-point energy or correction for images. Where it has several, those within 0.1 eV of that one were tested too, and some lower ones, as where its prefactor is large. So was every saddle at which a peroxide's bond is over 1.6 Å long, or shared with a third O, as the hybrids raise those. Its rate adds the waiting time over any of them that lengthens the wait by a quarter or more in some method. An untested one may still be the slowest. A rate is along that one way, and counts no time in any minimum but the start. A hop's end may fall further. A single hop may be undone, so these aren't the activation energies of diffusion. Climbing-image nudged elastic bands (NEBs) ran towards the likeliest neighbouring minima. A saddle was sought at each hump, and any that converged was relaxed down both sides, until saddles, or NEBs with no hump, joined the two ends, or a few rounds had run. The lowest hops found are given, with each sort of end in turn. Rates are from harmonic transition-state theory with quantum modes and no thermal expansion, times Skodje and Truhlar's tunnelling factor for a parabolic barrier. A prefactor is one saddle's rate divided by exp(−barrier/kT), so it includes the zero-point energy, which the barrier leaves out. Every method's rate has r²SCAN's prefactor, in which any other mode within 15 cm⁻¹ of zero counts as 15. The modes are the whole cell's, at the lower cutoff. Structures and charges are r²SCAN's. A way that was still unjoined after a few rounds of NEBs was dropped, unless those put it under every joined hop, in which case more were run. In, Ga and Zn count as bonded to O, F or N within 2.65, 2.35 and 2.5 Å, and to Cl within 0.35 more. Two anions are bonded within 2.1 Å, or 2.3 with Cl. A metal's count of O leaves out an added O₂. Its bond to O is broken or made if it passes that length by 0.15 Å on both sides.", "film's_making": "The film is modelled by 8 cubic, periodic and stoichiometric cells of 180 atoms, with no surface and no hydrogen of their own. A learned potential cooled each from a melt, at 10 K/ps from 1,900 to 700 K, at no pressure. r²SCAN relaxed the cells to zero pressure, though a cube keeps a shear stress of about 1 GPa, and aged them: it put a vacancy (neutral, and +2) or a proton at each O, or a hydride beside each metal atom, relaxed, undid that and relaxed again, and kept any form that was over 0.04 eV lower with no O–O or metal–metal bond. A wider search can still find lower ones. A sputtered or ALD film isn't made so, and its structure may differ.", "known_errors": "At 14 sites of seven such defects in two compositions, r²SCAN's search was repeated with about twice the starts and paths. Two, of F and Cl in an O's place, found lower starts and hadn't ended. Of the others' 14 lowest barriers, eight stayed within 0.05 eV, and six fell, by 3 to 23%, so a lower hop is often missed. Converged again in cells four times as large, in r²SCAN at the lower cutoff, 13 barriers moved by 0.06 eV (root mean square; 4% of their mean), and one of them by about 20%. Another, which moves 26 atoms, didn't converge there. At the same structures, 94 r²SCAN barriers, none of them O₂'s, differed in VASP by 0.05 eV (root mean square; 4% of their mean), and the oxide ion's by 9%. Against the RPA at the same structures, 131 barriers of F, Cl, N₂ and the oxide ion differed by 8% in r²SCAN, 4% in HSE06, 5% in DD-PBE0 and 14% in HISS (root mean squares, over their mean of 1.3 eV). But 31 of a peroxide were on average 5% under the RPA's in r²SCAN, and 28% over it in HSE06, 33% in DD-PBE0 and 55% in HISS. These defects' prefactors weren't tested, and nor was the harmonic approximation.", "lab_check": "We know of no measured barrier or rate that is surely this defect's, so these values are unchecked.", "cell": {"atoms": "In12 Ga60 O108", "side_Å": 13.13, "film's_density_g/cm³": 5.5}, "site": "cell 6, site 101, an O that was chosen at random, apart from its cell's others", "charges": [{"charge": "−2", "start": {"it_is": "an oxide ion", "its_anions": [{"atom": "O", "its_metals_(and_how_many_O_each_has)": "Ga at 1.87 Å (5 O), Ga at 1.91 Å (4 O), Ga at 1.96 Å (5 O)", "Bader_charge_e": -1.33}]}, "other_charges'_lowest_forms,_with_electrons_at_the_conduction_edge": {"0": {"away_Å": 3.3, "over_this_start,_with_that_move_but_no_barrier_eV": {"r²SCAN": 2.18, "HSE06": 2.51, "DD-PBE0": 3.46, "HISS": 3.2, "HSE06, relaxed": 2.56}}, "−1": {"away_Å": 3.4, "over_this_start,_with_that_move_but_no_barrier_eV": {"r²SCAN": 1.49, "HSE06": 1.75, "DD-PBE0": 2.23, "HISS": 2.15, "HSE06, relaxed": 1.77}}}, "search": "22 relaxations at neighbouring places, 19 NEBs and 20 saddles, some of which may be the same", "hops": [{"hop": "the spare oxide ion moves on", "the_spare's_place_moves,_whichever_O_takes_it,_by_Å": 4.22, "saddles_on_the_way": 3, "film's_change": {"furthest_move": "O by 1.68 Å", "move_over_0.5_Å": "9 O, 1 In and 5 Ga", "bonds_broken": "3 In–O and 8 Ga–O", "bonds_made": "10 Ga–O"}, "saddle": {"its_unstable_mode_moves_most": "O", "moving_O's_metals": "Ga at 1.85 Å (5 O), Ga at 1.89 Å (5 O), Ga at 1.93 Å (5 O)", "atoms_within_3.5_Å_of_the_moving_O_xyz": "O 0.00 0.00 0.00; Ga 1.45 -1.03 0.52; Ga -1.32 1.15 0.72; Ga -0.77 -0.73 -1.61; O -2.34 -0.16 -0.63; O 1.10 -1.64 -1.45; O 0.59 1.38 -2.18; O 0.02 2.51 0.97; O 1.29 -0.31 2.34; Ga 0.63 2.57 -0.80; O -1.90 -0.02 2.05; O 2.92 -0.15 -0.17; In 2.16 0.05 -2.19; Ga -0.43 -0.84 3.01; O -2.46 2.39 -0.18; Ga -3.13 -1.11 0.93; O -1.26 -2.49 -2.02", "imaginary_wavenumber_cm⁻¹": 61}, "end": {"it_is": "an oxide ion", "its_anions": [{"atom": "O", "its_metals_(and_how_many_O_each_has)": "Ga at 1.99 Å (5 O), Ga at 2.06 Å (5 O), Ga at 2.06 Å (5 O), Ga at 2.07 Å (5 O)", "Bader_charge_e": -1.34}]}, "end_over_the_start_eV": {"r²SCAN": 0.28, "HSE06": 0.21, "DD-PBE0": 0.18, "HISS": 0.12, "HSE06, relaxed": 0.21}, "barrier_eV": {"r²SCAN": 0.51, "HSE06, relaxed": 0.41}, "barrier's_range_across_methods": {"eV": 0.24, "percent_of_their_mean": 60}, "zero-point_change_eV": 0.05, "other_saddles_that_slow_it": [{"over_r²SCAN's_highest_eV": {"r²SCAN": -0.11, "HSE06": 0.06, "DD-PBE0": 0.15, "HISS": 0.35}, "imaginary_wavenumber_cm⁻¹": 122, "zero-point_change_eV": -0.05, "prefactor_THz": {"100 °C": 50.0, "250 °C": 41.0, "400 °C": 38.0}}, {"over_r²SCAN's_highest_eV": {"r²SCAN": -0.11, "HSE06": -0.06, "DD-PBE0": -0.04, "HISS": 0.0}, "imaginary_wavenumber_cm⁻¹": 81, "zero-point_change_eV": 0.03, "prefactor_THz": {"100 °C": 0.54, "250 °C": 0.68, "400 °C": 0.75}}], "rates": {"100 °C": {"prefactor_THz": 0.34, "log10_of_the_rate_per_second": {"r²SCAN": 4.6, "HSE06": 5.9, "DD-PBE0": 6.4, "HISS": 5.2, "HSE06, relaxed": 5.9}, "range_in_decades": 1.8}, "250 °C": {"prefactor_THz": 0.46, "log10_of_the_rate_per_second": {"r²SCAN": 6.7, "HSE06": 7.6, "DD-PBE0": 8.0, "HISS": 7.6, "HSE06, relaxed": 7.6}, "range_in_decades": 1.3}, "400 °C": {"prefactor_THz": 0.53, "log10_of_the_rate_per_second": {"r²SCAN": 7.8, "HSE06": 8.5, "DD-PBE0": 8.8, "HISS": 8.8, "HSE06, relaxed": 8.5}, "range_in_decades": 1.0}}, "notes": ["Its rates count the other saddles given too, while the barrier and the prefactor beside them are those of r²SCAN's highest alone. A height over it is from single points at both saddles, as the search left them, with spin tested only at a narrow gap. Relaxed HSE06 takes HSE06's.", "Much of the cell rearranges on the way, so its barrier and prefactor may depend strongly on the cell's size."]}, {"hop": "the spare oxide ion moves on", "the_spare's_place_moves,_whichever_O_takes_it,_by_Å": 1.56, "saddles_on_the_way": 5, "film's_change": {"furthest_move": "O by 1.56 Å", "move_over_0.5_Å": "6 O, 6 Ga and 1 In", "bonds_broken": "1 In–O and 8 Ga–O", "bonds_made": "1 In–O and 8 Ga–O"}, "saddle": {"its_unstable_mode_moves_most": "O", "moving_O's_metals": "Ga at 1.83 Å (4 O), Ga at 1.89 Å (5 O)", "atoms_within_3.5_Å_of_the_moving_O_xyz": "O 0.00 0.00 0.00; Ga 0.56 1.62 -0.63; Ga 0.84 -1.20 -1.20; Ga 1.23 -1.45 1.61; O 1.92 0.59 -1.54; O 0.59 -2.48 0.24; O 2.67 -0.36 1.28; O -2.88 0.60 0.62; O -0.69 2.91 -0.44; O -0.36 -1.56 -2.59; Ga -2.94 0.09 -1.14; O 2.05 2.42 0.31; O 0.35 -0.76 3.09; O -0.05 2.29 2.29; O -1.96 0.87 -2.57; Ga 3.25 0.94 0.07; In -2.00 2.48 1.17", "imaginary_wavenumber_cm⁻¹": 86}, "end": {"it_is": "an oxide ion", "its_anions": [{"atom": "O", "its_metals_(and_how_many_O_each_has)": "Ga at 1.85 Å (5 O), Ga at 1.93 Å (5 O), In at 2.25 Å (6 O)", "Bader_charge_e": -1.34}]}, "end_over_the_start_eV": {"r²SCAN": 0.19, "HSE06": 0.12, "DD-PBE0": 0.09, "HISS": -0.02, "HSE06, relaxed": 0.13}, "barrier_eV": {"r²SCAN": 0.71, "HSE06": 0.76, "DD-PBE0": 0.81, "HISS": 0.9, "HSE06, relaxed": 0.77}, "barrier's_range_across_methods": {"eV": 0.19, "percent_of_their_mean": 24}, "zero-point_change_eV": -0.04, "other_saddles_that_slow_it": [{"over_r²SCAN's_highest_eV": {"r²SCAN": -0.08, "HSE06": -0.1, "DD-PBE0": -0.1, "HISS": -0.12}, "imaginary_wavenumber_cm⁻¹": 85, "zero-point_change_eV": -0.03, "prefactor_THz": {"100 °C": 5.5, "250 °C": 4.6, "400 °C": 4.3}}, {"over_r²SCAN's_highest_eV": {"r²SCAN": -0.09, "HSE06": -0.13, "DD-PBE0": -0.14, "HISS": -0.17}, "imaginary_wavenumber_cm⁻¹": 39, "zero-point_change_eV": -0.02, "prefactor_THz": {"100 °C": 4.3, "250 °C": 3.9, "400 °C": 3.7}}], "rates": {"100 °C": {"prefactor_THz": 7.4, "log10_of_the_rate_per_second": {"r²SCAN": 3.2, "HSE06": 2.5, "DD-PBE0": 1.9, "HISS": 0.6, "HSE06, relaxed": 2.5}, "range_in_decades": 2.5}, "250 °C": {"prefactor_THz": 6.2, "log10_of_the_rate_per_second": {"r²SCAN": 5.8, "HSE06": 5.4, "DD-PBE0": 4.9, "HISS": 4.0, "HSE06, relaxed": 5.3}, "range_in_decades": 1.8}, "400 °C": {"prefactor_THz": 5.8, "log10_of_the_rate_per_second": {"r²SCAN": 7.2, "HSE06": 6.9, "DD-PBE0": 6.6, "HISS": 5.9, "HSE06, relaxed": 6.9}, "range_in_decades": 1.3}}, "notes": ["Its rates count the other saddles given too, while the barrier and the prefactor beside them are those of r²SCAN's highest alone. A height over it is from single points at both saddles, as the search left them, with spin tested only at a narrow gap. Relaxed HSE06 takes HSE06's.", "Much of the cell rearranges on the way, so its barrier and prefactor may depend strongly on the cell's size."]}], "barriers_of_the_other_hops_that_were_found,_in_r²SCAN_at_the_lower_cutoff_eV": [0.73, 0.78, 0.84, 1.15, 1.62]}, {"charge": "0", "start": {"it_is": "a peroxide ion", "bonds": ["O–O at 1.510 Å"], "its_anions": [{"atom": "O", "its_metals_(and_how_many_O_each_has)": "Ga at 1.94 Å (4 O), Ga at 1.95 Å (4 O)", "Bader_charge_e": -0.74}, {"atom": "O", "its_metals_(and_how_many_O_each_has)": "Ga at 1.94 Å (5 O)", "Bader_charge_e": -0.7}]}, "other_charges'_lowest_forms,_with_electrons_at_the_conduction_edge": {"−1": {"away_Å": 0.6, "over_this_start,_with_that_move_but_no_barrier_eV": {"r²SCAN": -0.69, "HSE06": -0.76, "DD-PBE0": -1.23, "HISS": -1.05, "HSE06, relaxed": -0.79}}, "−2": {"away_Å": 3.3, "over_this_start,_with_that_move_but_no_barrier_eV": {"r²SCAN": -2.18, "HSE06": -2.51, "DD-PBE0": -3.46, "HISS": -3.2, "HSE06, relaxed": -2.56}}}, "search": "36 relaxations at neighbouring places, 15 NEBs and 19 saddles, some of which may be the same", "hops": [{"hop": "the O–O bond passes to another pair of O", "saddles_on_the_way": 1, "film's_change": {"furthest_move": "O by 1.53 Å", "move_over_0.5_Å": "4 O, 1 In and 1 Ga", "bonds_broken": "1 In–O and 4 Ga–O", "bonds_made": "2 In–O and 1 Ga–O"}, "saddle": {"its_unstable_mode_moves_most": "O", "bonds": ["O–O at 1.882 Å", "O–O at 2.079 Å"], "its_anions": [{"atom": "O", "its_metals_(and_how_many_O_each_has)": "Ga at 2.00 Å (5 O), Ga at 2.05 Å (5 O), In at 2.20 Å (5 O)", "Bader_charge_e": -0.99}, {"atom": "O", "its_metals_(and_how_many_O_each_has)": "Ga at 1.83 Å (4 O), Ga at 1.84 Å (4 O)", "Bader_charge_e": -1.08}, {"atom": "O", "its_metals_(and_how_many_O_each_has)": "Ga at 1.87 Å (5 O)", "Bader_charge_e": -0.7}], "moving_O's_metals": "Ga at 1.87 Å (5 O)", "atoms_within_3.5_Å_of_the_moving_O_xyz": "O 0.00 0.00 0.00; Ga 1.72 0.67 0.26; O 0.98 0.20 -1.59; O -0.48 -0.62 1.93; Ga 0.64 -1.93 1.28; Ga -0.71 1.17 -2.02; O 0.24 -2.63 -0.39; O 2.28 -0.94 1.06; Ga -0.34 1.11 2.51; O 1.37 1.66 1.86; O -1.28 -0.61 -2.53; O -2.67 -1.15 0.17; O -2.19 1.64 -1.04; In 0.41 -1.79 -2.33; Ga -2.90 0.73 0.54; O -1.79 1.88 1.62; O 0.43 2.75 -1.82; Ga -2.76 -1.23 -1.69; O 2.98 1.72 -0.52", "imaginary_wavenumber_cm⁻¹": 302}, "end": {"it_is": "a peroxide ion", "bonds": ["O–O at 1.518 Å"], "its_anions": [{"atom": "O", "its_metals_(and_how_many_O_each_has)": "In at 2.16 Å (6 O)", "Bader_charge_e": -0.68}, {"atom": "O", "its_metals_(and_how_many_O_each_has)": "Ga at 1.83 Å (4 O), Ga at 1.98 Å (5 O)", "Bader_charge_e": -0.76}]}, "end_over_the_start_eV": {"r²SCAN": 0.08, "HSE06": 0.01, "DD-PBE0": 0.0, "HISS": -0.1, "HSE06, relaxed": 0.01}, "barrier_eV": {"r²SCAN": 0.98, "HSE06, relaxed": 1.36}, "barrier's_range_across_methods": {"eV": 0.69, "percent_of_their_mean": 51}, "zero-point_change_eV": -0.04, "rates": {"100 °C": {"prefactor_THz": 89.0, "log10_of_the_rate_per_second": {"r²SCAN": 0.7, "HSE06": -4.4, "DD-PBE0": -5.8, "HISS": -8.6, "HSE06, relaxed": -4.4}, "range_in_decades": 9.4}, "250 °C": {"prefactor_THz": 77.0, "log10_of_the_rate_per_second": {"r²SCAN": 4.5, "HSE06": 0.8, "DD-PBE0": -0.2, "HISS": -2.2, "HSE06, relaxed": 0.8}, "range_in_decades": 6.7}, "400 °C": {"prefactor_THz": 72.0, "log10_of_the_rate_per_second": {"r²SCAN": 6.5, "HSE06": 3.7, "DD-PBE0": 2.9, "HISS": 1.4, "HSE06, relaxed": 3.7}, "range_in_decades": 5.2}}}], "barriers_of_the_other_hops_that_were_found,_in_r²SCAN_at_the_lower_cutoff_eV": [1.17, 1.67, 1.89, 1.99, 2.04], "notes": ["In r²SCAN, HSE06, DD-PBE0, HISS and relaxed HSE06, another charge's lowest form lies under the top of every hop that was found, so it may sooner change its charge in a film that has free electrons. Doing so in place may take more."]}], "note_on_the_runs": "A run of rough relaxations has up to four, with the time of all and the steps of the longest.", "run_times": ["rough r²SCAN relaxations of a search, in our DFT code, 15 runs (181 atoms): 400 to 913 s each on 4 vCPUs (AMD EPYC, AMD EPYC 9755, Intel Xeon).", "rough r²SCAN bands, with their saddles and descents, in our DFT code, 34 runs (181 atoms): 317 to 3,963 s each on 4 vCPUs (AMD EPYC, AMD EPYC 9755, Intel Xeon).", "r²SCAN saddle search and single point, in our DFT code, 3 runs (181 atoms): 323 to 760 s each on 8 vCPUs (AMD EPYC 9755, Intel Xeon).", "single points in HSE06, DD-PBE0, HISS, with the search for lower states, in our DFT code, 6 runs (181 atoms): 41 to 60 s each on one H100.", "HSE06 saddle search and single point, in our DFT code, 3 runs (181 atoms): 29 to 42 s each on one H100.", "r²SCAN relaxation and single point, in our DFT code, 3 runs (181 atoms): 280 to 509 s each on 8 vCPUs (AMD EPYC 9755, Intel Xeon).", "HSE06 relaxation and single point, in our DFT code, 3 runs (181 atoms): 21 to 24 s each on one H100.", "the whole cell's rough r²SCAN force constants, by finite differences, in our DFT code, 10 runs (181 atoms): 188 to 230 s each on one H100.", "single points in r²SCAN, HSE06, DD-PBE0, HISS, with the search for lower states, in our DFT code, 7 runs (181 atoms): 43 to 75 s each on one H100."]}